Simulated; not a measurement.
{"series": "The slip by 1/2[1 -1 0] on (1 1 1), in the shuffle set in zinc-blende GaP, by free carriers", "what_changes": "the free carriers", "about": "These values are gathered from the members' own records, and the series may have further members that aren't given here. A pair of members is compared in the methods that have both. The methods disagree on it if two put it in opposite orders, each by more than any stated margin, and it's otherwise too close to tell if one is within that margin. Signs are counted likewise. A percentage is null where the mean size is within the margin. Agreement between methods doesn't show that they're right.", "quantities": [{"quantity": "the highest energy on the straight path, in mJ/m²", "methods_and_checks": [{"for": ["10×10²⁰ free electrons per cm³", "2×10²⁰ free electrons per cm³", "2×10²⁰ free holes per cm³", "10×10²⁰ free holes per cm³"], "about": "r²SCAN relaxed a member in the DFT code, with plane waves and PAW, and any other functional is a single point on that structure, scaled to its own volume but for HSE06 and TASK. The carriers have a uniform background of opposite charge in place of dopants, in the neutral crystal's lattice. The smearing weakens their binding, and a deep level can draw only on the carriers of this short cell. The energy of slip hasn't been checked against measurements. The effect of strain or of carriers hasn't been checked against measurements."}, {"for": ["none"], "about": "r²SCAN relaxed a member in the DFT code, with plane waves and PAW, and any other functional is a single point on that structure, scaled to its own volume but for HSE06 and TASK. The energy of slip hasn't been checked against measurements."}], "members": [{"member": "10×10²⁰ free electrons per cm³", "r2SCAN": 1211.0, "HSE06": 1190.0, "PBEsol": 1061.0, "LDA": 1114.0}, {"member": "2×10²⁰ free electrons per cm³", "r2SCAN": 1508.0, "HSE06": 1503.0, "PBEsol": 1313.0, "LDA": 1368.0}, {"member": "none", "r2SCAN": 1587.0, "HSE06": 1580.0, "PBEsol": 1381.0, "LDA": 1435.0}, {"member": "2×10²⁰ free holes per cm³", "r2SCAN": 1578.0, "HSE06": 1572.0, "PBEsol": 1375.0, "LDA": 1430.0}, {"member": "10×10²⁰ free holes per cm³", "r2SCAN": 1527.0, "HSE06": 1515.0, "PBEsol": 1333.0, "LDA": 1388.0}], "agreement": {"margin": 5.0, "all methods": {"on_each_member's_sign": {"agree": 5, "disagree": 0}, "on_each_pair's_order": {"agree": 9, "disagree": 0, "too_close_to_tell": 1}}, "HSE06 against r2SCAN": {"on_each_member's_sign": {"agree": 5, "disagree": 0}, "on_each_pair's_order": {"agree": 10, "disagree": 0}, "mean_difference": -10.2, "mean_absolute_difference_as_percent_of_the_mean_size": 0.7, "mean_absolute_difference_in_changes_between_members_as_percent_of_their_mean_size": 4.6}, "PBEsol against r2SCAN": {"on_each_member's_sign": {"agree": 5, "disagree": 0}, "on_each_pair's_order": {"agree": 10, "disagree": 0}, "mean_difference": -190.0, "mean_absolute_difference_as_percent_of_the_mean_size": 12.8, "mean_absolute_difference_in_changes_between_members_as_percent_of_their_mean_size": 14.7}, "LDA against r2SCAN": {"on_each_member's_sign": {"agree": 5, "disagree": 0}, "on_each_pair's_order": {"agree": 9, "disagree": 0, "too_close_to_tell": 1}, "mean_difference": -135.0, "mean_absolute_difference_as_percent_of_the_mean_size": 9.1, "mean_absolute_difference_in_changes_between_members_as_percent_of_their_mean_size": 14.5}}}, {"quantity": "the highest energy on the path that relaxes sideways, in mJ/m²", "methods_and_checks": [{"for": ["10×10²⁰ free electrons per cm³", "2×10²⁰ free electrons per cm³", "2×10²⁰ free holes per cm³", "10×10²⁰ free holes per cm³"], "about": "r²SCAN relaxed a member in the DFT code, with plane waves and PAW, and any other functional is a single point on that structure, scaled to its own volume but for HSE06 and TASK. The carriers have a uniform background of opposite charge in place of dopants, in the neutral crystal's lattice. The smearing weakens their binding, and a deep level can draw only on the carriers of this short cell. The energy of slip hasn't been checked against measurements. The effect of strain or of carriers hasn't been checked against measurements."}, {"for": ["none"], "about": "r²SCAN relaxed a member in the DFT code, with plane waves and PAW, and any other functional is a single point on that structure, scaled to its own volume but for HSE06 and TASK. The energy of slip hasn't been checked against measurements."}], "members": [{"member": "10×10²⁰ free electrons per cm³", "r2SCAN": 1097.0, "HSE06": 1083.0, "PBEsol": 933.0, "LDA": 982.0}, {"member": "2×10²⁰ free electrons per cm³", "r2SCAN": 1388.0, "HSE06": 1386.0, "PBEsol": 1192.0, "LDA": 1241.0}, {"member": "none", "r2SCAN": 1470.0, "HSE06": 1466.0, "PBEsol": 1263.0, "LDA": 1313.0}, {"member": "2×10²⁰ free holes per cm³", "r2SCAN": 1463.0, "HSE06": 1459.0, "PBEsol": 1260.0, "LDA": 1309.0}, {"member": "10×10²⁰ free holes per cm³", "r2SCAN": 1424.0, "HSE06": 1414.0, "PBEsol": 1229.0, "LDA": 1279.0}], "agreement": {"margin": 5.0, "all methods": {"on_each_member's_sign": {"agree": 5, "disagree": 0}, "on_each_pair's_order": {"agree": 9, "disagree": 0, "too_close_to_tell": 1}}, "HSE06 against r2SCAN": {"on_each_member's_sign": {"agree": 5, "disagree": 0}, "on_each_pair's_order": {"agree": 10, "disagree": 0}, "mean_difference": -6.8, "mean_absolute_difference_as_percent_of_the_mean_size": 0.5, "mean_absolute_difference_in_changes_between_members_as_percent_of_their_mean_size": 3.7}, "PBEsol against r2SCAN": {"on_each_member's_sign": {"agree": 5, "disagree": 0}, "on_each_pair's_order": {"agree": 9, "disagree": 0, "too_close_to_tell": 1}, "mean_difference": -193.0, "mean_absolute_difference_as_percent_of_the_mean_size": 14.1, "mean_absolute_difference_in_changes_between_members_as_percent_of_their_mean_size": 11.4}, "LDA against r2SCAN": {"on_each_member's_sign": {"agree": 5, "disagree": 0}, "on_each_pair's_order": {"agree": 9, "disagree": 0, "too_close_to_tell": 1}, "mean_difference": -144.0, "mean_absolute_difference_as_percent_of_the_mean_size": 10.5, "mean_absolute_difference_in_changes_between_members_as_percent_of_their_mean_size": 11.3}}}]}